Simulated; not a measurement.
{"material": "P6₃/mmc Nb₂GaC(10-10) on P4₂/mnm SnO₂(110)", "family": "metals on semiconductors and insulators", "design": {"substrate": "SnO2", "film": "Nb2GaC", "fit": 1}, "method": "One abrupt interface between two stoichiometric slabs in vacuum, at 0 K, with the film strained to the substrate. Indices are on the axes of each space group's standard setting. Each crystal was relaxed beforehand in r²SCAN+rVV10 in VASP. The learned potential PET-MAD ranked its faces and endings, and with D3 chose the arrangement, and but for magnetic metals and some other magnets set the film's thinning and inner displacements and each slab's far face, which DFT holds as they are. r²SCAN+rVV10 in our DFT code (PAW, 480 eV, dipole correction) relaxed up to 6 Å on each side of the interface, and the same atoms of each slab alone, for up to three pairs of endings. The values are those of the pair with the highest work of separation less the cost of its two cuts, which is the potential's less what the bare slabs gain in DFT. Band edges are those of the unstrained bulk crystals in HSE06, plus any spin–orbit shift from r²SCAN in VASP, lined up by the atoms' potentials in each slab's middle, and followed to the interface along any field there.", "check_against_measurements": {"summary": "The barriers were compared with published measurements on 249 pairs, whatever face was measured and with a pair's two barriers related by its measured gap, and were 0.45 eV off for electrons and 0.53 for holes (root mean square), with the largest misses on wide gaps. Their differences between two substrates under one metal beat predicting none, though for electrons only narrowly without the gaps of over 5 eV, but those between two metals on one substrate didn't: they were 0.44 eV off against 0.38, though 70% of those measured at 0.2 eV or more had the right sign. The works were compared with those of 62 pairs, mostly from liquid drops on ceramics or glass and then raised by 28% (the median by which the solid metals' calculated surface energies exceed their liquids' measured surface tensions), and were 0.76 J/m² too high on average, most of all on nitrides, SiC and diamond, and their differences were worse than predicting none (1.04 against 0.54 J/m²). The dipole is unchecked. Where two metals' barriers were calculated to differ by 0.65 eV or more, the measured difference was typically a third of that, so a ranking of metals is the calculation's, and may not hold in real contacts. The 25 electron barriers that were calculated at 0.6 eV or less, with 1.5 eV or more for holes, were 0.5 eV too low on average. About a fifth of the library was added after this comparison: most of its magnets, ordered alloys and semimetals, every crystal of over 24 atoms, and those with Pr, Nd or a noble gas. Eleven electron barriers with those metals, seven of them Cr's, were then 0.77 eV off, or 0.43 without Cr on BN, which was 2.2 eV too low. Three more were stopped unfinished.", "properties": {"electron barrier": {"bar": "missed, with an error in a change of substrate of 0.63 eV, against a bar of 0.40 and 1.31 for predicting no change", "least_change_taken_as_resolved": "0.65 eV"}, "hole barrier": {"bar": "missed, with an error in a change of substrate of 0.80 eV, against a bar of 0.40 and 1.71 for predicting no change", "least_change_taken_as_resolved": "0.8 eV"}}, "failed": {"a barrier's change between two metals on one substrate": "an error of 0.44 eV, against a bar of 0.40 and 0.38 for predicting no change", "work of separation": "an error in a change of 1.04 J/m², against a bar of 0.45 and 0.54 for predicting no change"}}, "known_limit": "Against measurements of liquid metals on crystals with a gap, this method's works of separation did worse than predicting no change. They are those of ideal, clean faces, and can be many times the measured ones, above all on diamond, SiC and nitrides.", "warnings": ["Nothing tests how far the two crystals would react in time, or whether this interface could be grown. Other faces, endings or oxygen contents can give very different values."], "caution": "Some of these results are doubtful; see the notes after them.", "substrate": {"formula": "SnO2", "space_group": "P4_2/mnm", "lattice_lengths_A": [4.752, 4.752, 3.205], "face": "(110)", "cells_in_the_ending": 1, "outer_planes_before_relaxing": "O, Sn₂O₂ at 1.3 Å, O at 2.6 Å", "on_the_relaxed_bare_face": "each element's outermost atom lies at a depth of 0.0 Å for O and 1.2 Å for Sn", "hse06_gap_eV": 2.85, "r2scan_rvv10_gap_without_spin_orbit_coupling_eV": 1.75, "spin_orbit_coupling_included": true, "bare_ionisation_energy_eV": 9.12, "bare_electron_affinity_eV": 6.27}, "film": {"formula": "Nb2GaC", "space_group": "P6_3/mmc", "lattice_lengths_A": [3.126, 3.126, 13.54], "face": "(10-10)", "cells_in_the_ending": 1, "outer_planes_before_relaxing": "Ga, Nb₂ at 0.9 Å, C₂ at 1.8 Å, Nb₂Ga at 2.7 Å", "on_the_relaxed_bare_face": "each element's outermost atom lies at a depth of 0.0 Å for Ga, 1.0 Å for Nb and 1.5 Å for C", "note": "The lattice lengths are the unstrained crystal's, and the bare levels the strained film's.", "bare_work_function_eV": 4.15}, "fit": "1 cell of Nb₂GaC(10-10) on 2 of SnO₂(110), with [1-210] along [001], in 43.1 Å² and 112 atoms; the film is strained by +2.5% and −0.7% in the plane and −0.1% along its normal", "values": {"electron_barrier_eV": -0.34, "hole_barrier_eV": 3.2, "work_of_separation_J_per_m2": 1.99, "shortest_distance_across_A": 1.99, "interface_dipole_eV": -1.77}, "standard_errors": {"electron_barrier_eV": 0.34, "hole_barrier_eV": 0.34, "interface_dipole_eV": 0.34}, "definitions": {"electron_barrier_eV": "The substrate's conduction edge less the Fermi level.", "hole_barrier_eV": "The Fermi level less the substrate's valence edge.", "work_of_separation_J_per_m2": "The energy to part the interface into two relaxed slabs, with the film still strained.", "shortest_distance_across_A": "The shortest distance between an atom of the substrate and one of the film.", "interface_dipole_eV": "How far joining raises the film's levels against the substrate's, from where a common vacuum level puts them.", "standard_errors": "Rough allowances for tied endings, a field in a slab, charge in r²SCAN's bands or a semimetal's gap on the k-mesh. They aren't statistical, and leave out the method's own error."}, "search": ["the learned potential PET-MAD, with D3's dispersion, relaxed 32 placings, and has a work of separation of 2.10 J/m² for this one", "SnO₂ ends, before relaxing and in one cell of its face, in O, Sn₂O₂ at 1.3 Å, O at 2.6 Å", "Nb₂GaC ends, before relaxing and in one cell of its face, in Ga, Nb₂ at 0.9 Å, C₂ at 1.8 Å, Nb₂Ga at 2.7 Å"], "other_endings": [], "bonding": "shortest distance across 1.99 Å (Nb–O, the film's atom first); contacts within 1.17 times their covalent radii and 0.7 Å of both atoms' shortest: Nb–O 4.6 per nm² at 1.99–2.02 Å", "structure": {"cell_A": [[3.205, 0.0, 0.0], [0.0, 13.441, 0.0], [0.0, 0.0, 48.0]], "symbols": "O Sn Sn O O O O Sn Sn O O O O Sn Sn O O O O Sn Sn O O O O Sn Sn O O O O Sn Sn O O O O Sn Sn O O O O Sn Sn O O O O Sn Sn O O O O Sn Sn O O O O Sn Sn O O O O Sn Sn O O O Ga Nb Nb C C Nb Nb Ga Nb Nb Ga C C Nb Nb Ga Nb Nb Ga C C Nb Nb Ga Nb Nb Ga C C Nb Nb Ga Nb Nb Ga C C Nb Nb Ga", "substrate_atoms": 72, "positions_from_the_learned_potential_A": [[3.2, 6.72, 6.8], [3.2, 3.36, 8.24], [1.6, 6.72, 7.97], [1.6, 2.11, 7.97], [1.6, 4.6, 7.97], [0.0, 6.72, 9.41], [3.2, 3.36, 10.23], [3.2, 13.44, 11.46], [1.6, 3.36, 11.55], [1.6, 5.4, 11.51], [1.6, 1.31, 11.51], [0.0, 3.36, 12.81], [0.0, 0.0, 13.55], [0.0, 3.36, 14.86], [1.6, 0.0, 14.86], [1.6, 2.05, 14.86], [1.6, 4.67, 14.86], [0.0, 0.0, 16.17], [0.0, 3.36, 16.91], [0.0, 0.0, 18.22], [1.6, 3.36, 18.22], [1.6, 5.41, 18.22], [1.6, 1.31, 18.22], [0.0, 3.36, 19.53], [0.0, 0.0, 20.27], [0.0, 3.35, 21.55], [1.6, 0.0, 21.53], [1.6, 2.04, 21.59], [1.61, 4.64, 21.66], [0.0, 0.01, 22.9], [0.0, 3.12, 23.65], [0.01, 0.01, 24.89], [1.61, 3.36, 24.9], [1.6, 5.37, 24.69], [1.61, 1.29, 25.28], [0.0, 3.62, 26.25], [3.2, 0.0, 6.8], [3.2, 10.08, 8.24], [1.6, 13.44, 7.97], [1.6, 8.83, 7.97], [1.6, 11.32, 7.97], [0.0, 13.44, 9.41], [3.2, 10.08, 10.23], [3.2, 6.72, 11.46], [1.6, 10.08, 11.55], [1.6, 12.12, 11.51], [1.6, 8.03, 11.51], [0.0, 10.08, 12.81], [0.0, 6.72, 13.55], [0.0, 10.08, 14.86], [1.6, 6.72, 14.86], [1.6, 8.77, 14.86], [1.6, 11.39, 14.86], [0.0, 6.72, 16.17], [0.0, 10.08, 16.91], [0.0, 6.72, 18.22], [1.6, 10.08, 18.22], [1.6, 12.13, 18.22], [1.6, 8.03, 18.22], [0.0, 10.08, 19.53], [0.0, 6.72, 20.27], [0.0, 10.09, 21.54], [1.6, 6.73, 21.58], [1.6, 8.81, 21.65], [1.6, 11.41, 21.6], [3.2, 6.76, 22.89], [0.0, 10.27, 23.63], [3.2, 6.69, 24.95], [1.61, 10.08, 24.88], [1.61, 12.16, 25.22], [1.6, 8.05, 24.84], [0.0, 9.95, 26.23], [1.62, 0.27, 41.2], [0.01, 2.38, 40.32], [0.01, 11.6, 40.32], [1.61, 10.26, 39.78], [1.61, 3.72, 39.78], [0.01, 4.8, 38.79], [0.01, 9.18, 38.78], [0.01, 0.27, 38.6], [1.62, 2.45, 37.84], [1.61, 11.54, 37.84], [1.61, 7.0, 37.93], [0.01, 10.29, 36.96], [0.01, 3.7, 36.96], [1.61, 4.87, 36.07], [1.61, 9.12, 36.07], [1.61, 0.27, 36.06], [0.01, 2.44, 35.18], [0.01, 11.55, 35.19], [0.01, 7.0, 35.2], [1.61, 10.35, 34.29], [1.62, 3.64, 34.29], [0.01, 4.83, 33.39], [0.01, 9.16, 33.39], [0.01, 0.27, 33.37], [1.61, 2.43, 32.5], [1.61, 11.57, 32.51], [1.61, 6.99, 32.58], [0.01, 10.38, 31.6], [0.01, 3.63, 31.59], [1.62, 4.86, 30.69], [1.62, 9.12, 30.74], [1.62, 0.28, 30.66], [0.01, 2.44, 29.83], [0.01, 11.54, 29.83], [0.01, 6.98, 29.97], [1.61, 10.45, 28.87], [1.61, 3.51, 28.84], [0.01, 4.65, 27.97], [0.01, 9.25, 28.08], [1.62, 6.95, 27.77]], "relaxed_positions_A": [[3.2, 6.72, 6.8], [3.2, 3.36, 8.24], [1.6, 6.72, 7.97], [1.6, 2.11, 7.97], [1.6, 4.6, 7.97], [0.0, 6.72, 9.41], [3.2, 3.36, 10.23], [3.2, 13.44, 11.46], [1.6, 3.36, 11.55], [1.6, 5.4, 11.51], [1.6, 1.31, 11.51], [0.0, 3.36, 12.81], [0.0, 0.0, 13.55], [0.0, 3.36, 14.86], [1.6, 0.0, 14.86], [1.6, 2.05, 14.86], [1.6, 4.67, 14.86], [0.0, 0.0, 16.17], [0.0, 3.36, 16.91], [0.0, 0.0, 18.22], [1.6, 3.36, 18.22], [1.6, 5.41, 18.22], [1.6, 1.31, 18.22], [0.0, 3.36, 19.53], [0.0, 0.0, 20.27], [0.0, 3.35, 21.58], [1.6, 0.0, 21.56], [1.6, 2.04, 21.57], [1.6, 4.65, 21.61], [0.0, 0.01, 22.91], [0.0, 3.16, 23.65], [0.0, 0.02, 24.93], [1.6, 3.38, 24.93], [1.6, 5.38, 24.66], [1.6, 1.32, 25.27], [0.0, 3.65, 26.28], [3.2, 0.0, 6.8], [3.2, 10.08, 8.24], [1.6, 13.44, 7.97], [1.6, 8.83, 7.97], [1.6, 11.32, 7.97], [0.0, 13.44, 9.41], [3.2, 10.08, 10.23], [3.2, 6.72, 11.46], [1.6, 10.08, 11.55], [1.6, 12.12, 11.51], [1.6, 8.03, 11.51], [0.0, 10.08, 12.81], [0.0, 6.72, 13.55], [0.0, 10.08, 14.86], [1.6, 6.72, 14.86], [1.6, 8.77, 14.86], [1.6, 11.39, 14.86], [0.0, 6.72, 16.17], [0.0, 10.08, 16.91], [0.0, 6.72, 18.22], [1.6, 10.08, 18.22], [1.6, 12.13, 18.22], [1.6, 8.03, 18.22], [0.0, 10.08, 19.53], [0.0, 6.72, 20.27], [0.0, 10.09, 21.56], [1.6, 6.73, 21.6], [1.6, 8.8, 21.6], [1.6, 11.41, 21.57], [3.21, 6.75, 22.86], [0.0, 10.26, 23.62], [3.21, 6.7, 24.94], [1.6, 10.08, 24.89], [1.6, 12.15, 25.21], [1.6, 8.07, 24.75], [0.0, 9.93, 26.25], [1.62, 0.25, 41.3], [0.01, 2.36, 40.42], [0.01, 11.58, 40.41], [1.61, 10.24, 39.88], [1.61, 3.7, 39.88], [0.01, 4.78, 38.89], [0.01, 9.16, 38.88], [0.01, 0.25, 38.7], [1.62, 2.43, 37.94], [1.61, 11.52, 37.94], [1.61, 6.98, 38.03], [0.01, 10.27, 37.06], [0.01, 3.68, 37.06], [1.61, 4.85, 36.17], [1.61, 9.1, 36.16], [1.6, 0.26, 36.16], [0.01, 2.42, 35.28], [0.0, 11.53, 35.28], [0.01, 6.98, 35.3], [1.61, 10.33, 34.39], [1.61, 3.62, 34.39], [0.01, 4.81, 33.49], [0.01, 9.14, 33.49], [0.01, 0.26, 33.47], [1.61, 2.41, 32.59], [1.61, 11.55, 32.59], [1.61, 6.97, 32.63], [0.01, 10.36, 31.69], [0.01, 3.61, 31.68], [1.61, 4.83, 30.79], [1.61, 9.12, 30.82], [1.61, 0.26, 30.67], [0.01, 2.44, 29.89], [0.01, 11.51, 29.9], [0.01, 6.97, 29.92], [1.61, 10.41, 28.94], [1.61, 3.55, 28.92], [0.01, 4.67, 28.03], [0.01, 9.23, 28.11], [1.61, 6.95, 27.61]], "largest_force_eV_per_A": 0.066}, "notes_on_the_results": {"warnings": ["The Fermi level has reached r²SCAN's own conduction band, whose carriers hold it back, so the barriers are less sure. The edges are read just behind the relaxed atoms.", "A negative barrier's size isn't reliable, since the edges were corrected after the charge had settled, and the k-mesh misses the band's extremum. It means that there is little or no barrier, and that the other is about the gap."]}, "run_times": ["structure search with the learned potential PET-MAD and D3 (112 atoms): 295 s on 16 vCPUs (AMD EPYC).", "r²SCAN+rVV10 potentials and edges of a bulk crystal in our DFT code (6 atoms): 6 s on 16 vCPUs (Intel Xeon).", "HSE06 band edges of a bulk crystal in our DFT code (6 atoms): 5 s on 16 vCPUs (AMD EPYC).", "r²SCAN+rVV10 relaxation of a slab in our DFT code, 3 runs (40 to 112 atoms): 54 to 396 s each on 16 vCPUs (AMD EPYC, Intel Xeon).", "r²SCAN+rVV10 single point of a slab in our DFT code (112 atoms): 201 s on 60 vCPUs (Intel Xeon).", "r²SCAN+rVV10 single point of a slab in our DFT code, 2 runs (40 to 72 atoms): 41 to 75 s each on 16 vCPUs (AMD EPYC, Intel Xeon)."]}